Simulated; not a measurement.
{"property": "nucleation of a metal on a surface: a small cluster, flat against heaped", "metal": "Pt", "atoms": 2, "substrate": "Ag(111)", "series": ["Pt clusters on Ag(111), by the number of atoms", "Clusters of 2 atoms on Ag(111), by the metal", "Clusters of 2 Pt atoms, by the substrate"], "slab": "The slab was cut from the bulk crystal, and its lowest 32 atoms are held. Its cell has 64 atoms.", "method": "Plane-wave PAW DFT, with a dipole correction, a 3×3 k-mesh and 0.15 eV of Gaussian smearing, from which the energies are extrapolated to none. r²SCAN+rVV10 (cutoff 570 eV) chose the structures. RPBE (420 eV) and PBEsol (420 eV) relaxed those again wherever they give a value, with no wider search. Each of these has its own lattice constant. In the DFT code each final energy had a search for lower electronic states with collinear spins, which doesn't try every magnetic order. There is no spin–orbit, zero-point or thermal term, and no vibrations were calculated. The free atom is in each method's lowest state, which needn't be the real atom's.", "search": "The learned potentials PET-MAD-S v1.6.0 and PET-OMat-S v1.0.0 (with D3) relaxed 200 random, grown and altered starts, and any that split or came within 4.3 Å of its periodic image was dropped. r²SCAN+rVV10 at 450 eV on a 2×2 k-mesh shifted off Γ began to relax 7 of their low structures, and went on with 5, of which 4 had the full settings. A potential also chose some of the relaxations' steps, but every structure here ends on DFT's own forces (at most 0.06 eV/Å, or 0.08 in the other relaxed methods).", "definitions": "A cluster is heaped if an atom sits on top of others, or stands over 1.2 Å above one and clearly further from the slab, so an upright one counts. Any other is called flat, and can be tilted, puckered or even three-dimensional. Either may be a saddle. One under which a bond of the slab has parted counts apart, as reacted. Reactions, alloying and defects weren't searched for. But for their difference, the energies are of the lower of flat and heaped, and a positive binding is a gain.", "known_errors": "This method missed our own marks against measurements. In r²SCAN+rVV10, dimers' binding on metals had a median error of 47% (0.09 eV; always guessing the measured median gives 34%), too strong in 6 of 14, with the right sign in 10 of 11 changes over 0.1 eV. Lone atoms' binding, nearly all on metals, had a median error of 26% (0.53 eV; always guessing the measured median gives 15%), too strong in 21 of 26, with the right sign in 48 of 62 changes over 0.1 eV. Whether the flat cluster of six is the lower gave the observed wetting in 50 of 59 pairs, and wrongly said 'wets' in 9 and 'does not wet' in 0, while guessing that metals alone are wetted gets 50. No nitride, silica or passivated face was among these. A search of twice the effort from another seed, on 25 random pairs of this sort, ended over 0.1 eV lower for 8 of 129 structures and as much higher for 1 (by at most 1.2 eV, or 11% of that one's binding against free atoms). It found 6 forms that the first hadn't, and missed 3. With a denser mesh (and a metal one layer thicker) or a wider sheet, the binding per atom of 12 clusters of four against free atoms moved by at most 0.09 eV (2%). Heaped less flat moved by at most 0.11 eV (10% of its mean size), but for one case whose new search missed the lowest heap, by 2.0 eV.", "doubts": ["Some of these results are doubtful; see the notes after them."], "energies_eV": {"heaped less flat, for the whole cluster (positive if flat is lower)": {"r²SCAN+rVV10": 2.19, "RPBE": 1.54, "PBEsol": 2.08}, "binding per atom, against lone adatoms": {"r²SCAN+rVV10": 0.36, "RPBE": 0.27, "PBEsol": 0.36}, "binding of the last atom, against a lone adatom": {"r²SCAN+rVV10": 0.71, "RPBE": 0.54, "PBEsol": 0.72}, "energy per atom over the bulk metal": {"r²SCAN+rVV10": 1.71, "RPBE": 1.37, "PBEsol": 1.81}, "binding per atom, against free atoms": {"r²SCAN+rVV10": 4.4, "RPBE": 3.46, "PBEsol": 4.61}}, "agreement_on_the_sign": {"heaped less flat, for the whole cluster (positive if flat is lower)": "all 3 methods agree", "binding per atom, against lone adatoms": "all 3 methods agree"}, "structures_in_r²SCAN+rVV10": {"surface_cell_ang": [[11.53, 0.0], [5.77, 9.99]], "flat": {"shape": "a line", "raised_atoms": 0, "distances_between_neighbours_ang": [2.54], "each_atom's_nearest_in_the_slab_ang": ["Ag 2.63, Ag 2.63, Ag 2.84, Ag 3.02", "Ag 2.62, Ag 2.63, Ag 2.78"], "heights_over_the_clean_slab's_highest_atom_but_H_ang": [1.93, 1.9], "largest_move_of_a_slab_atom_but_H_ang": 0.36, "bader_charge_e": -0.67, "atoms'_Hirshfeld_moments_muB": [0.2, 0.2], "moment_of_the_cell_muB": 0.3, "work_function_eV": 4.78, "binding_within_the_cluster_lifted_off_and_frozen_eV": 3.23, "binding_of_that_frozen_cluster_to_the_slab_eV": 5.56, "distance_to_its_periodic_image_ang": 9.4, "atoms_from_its_middle_ang": ["Pt -0.04 1.27 0.01", "Pt 0.04 -1.27 -0.01"], "nearest_slab_atoms_ang": ["Ag -1.11 -2.58 -1.97", "Ag -1.09 2.64 -1.97", "Ag 0.57 0.05 -2.24", "Ag 1.83 -2.47 -1.78", "Ag 1.81 2.52 -1.73", "Ag -2.26 0.03 -1.61"]}, "heaped": {"shape": "a line", "raised_atoms": 1, "distances_between_neighbours_ang": [2.35], "each_atom's_nearest_in_the_slab_ang": ["Ag 4.54", "Ag 2.56, Ag 2.56, Ag 2.82"], "heights_over_the_clean_slab's_highest_atom_but_H_ang": [4.15, 1.82], "largest_move_of_a_slab_atom_but_H_ang": 0.25, "bader_charge_e": -0.47, "atoms'_Hirshfeld_moments_muB": [0.8, 0.3], "moment_of_the_cell_muB": 1.3, "work_function_eV": 5.01, "binding_within_the_cluster_lifted_off_and_frozen_eV": 3.67, "binding_of_that_frozen_cluster_to_the_slab_eV": 2.94, "distance_to_its_periodic_image_ang": 11.5, "atoms_from_its_middle_ang": ["Pt 0.01 -0.16 1.16", "Pt -0.01 0.16 -1.16"], "nearest_slab_atoms_ang": ["Ag 1.65 0.00 -3.11", "Ag -1.66 0.00 -3.11", "Ag -0.01 2.40 -2.87", "Ag -0.01 -2.34 -2.82"]}}, "lone_adatom": {"binding_against_the_free_atom_eV": {"r²SCAN+rVV10": 4.04, "RPBE": 3.19, "PBEsol": 4.24}, "in_r²SCAN+rVV10": {"each_atom's_nearest_in_the_slab_ang": ["Ag 2.60, Ag 2.60, Ag 2.60"], "heights_over_the_clean_slab's_highest_atom_but_H_ang": [1.89], "largest_move_of_a_slab_atom_but_H_ang": 0.1, "bader_charge_e": -0.43, "atoms'_Hirshfeld_moments_muB": [0.0], "moment_of_the_cell_muB": 0.0, "work_function_eV": 4.66}}, "free_atom's_unpaired_electrons": {"r²SCAN+rVV10": 2.0, "RPBE": 2.0, "PBEsol": 2.0}, "bulk_metal_cohesive_energy_eV": {"r²SCAN+rVV10": 6.11, "RPBE": 4.83, "PBEsol": 6.41}, "clean_slab_in_r²SCAN+rVV10": {"work_function_eV": 4.53}, "notes_on_the_results": {"doubts": ["The program questioned the state or energy of the free atom in PBEsol (fractionally_occupied_shell)."]}, "run_times": ["search for a cluster's structures on the learned potential PET-MAD-S v1.6.0, 2 runs (65 to 66 atoms): 165 to 218 s each on 8 vCPUs (AMD EPYC, Intel Xeon).", "search for a cluster's structures on the learned potential PET-OMat-S v1.0.0, 2 runs (65 to 66 atoms): 92 to 108 s each on 8 vCPUs (AMD EPYC, Intel Xeon).", "r²SCAN+rVV10 points of a first look at a cluster (first steps chosen on PET-MAD-S v1.6.0, corrected to them), in the DFT code, 8 runs (65 to 66 atoms): 90 to 191 s each on 8 vCPUs (AMD EPYC 9755, Intel Xeon).", "r²SCAN+rVV10 points of a first look at a cluster (first steps chosen on PET-OMat-S v1.0.0, corrected to them), in the DFT code, 4 runs (65 to 66 atoms): 107 to 219 s each on 8 vCPUs (AMD EPYC 9755, Intel Xeon).", "r²SCAN+rVV10 points that relax a cluster, with the search for lower states (first steps chosen on PET-OMat-S v1.0.0, corrected to them), in the DFT code, 2 runs (66 atoms): 2,026 to 3,135 s each on 16 vCPUs (AMD EPYC, Intel Xeon).", "r²SCAN+rVV10 points that relax a cluster, with the search for lower states (first steps chosen on PET-MAD-S v1.6.0, corrected to them), in the DFT code, 4 runs (65 to 66 atoms): 562 to 6,335 s each on 16 vCPUs (AMD EPYC, Intel Xeon, Intel Xeon 6975P-C).", "RPBE points that relax a cluster, with the search for lower states (first steps chosen on PET-OMat-S v1.0.0, corrected to them), in the DFT code (66 atoms): 542 s on 16 vCPUs (AMD EPYC).", "PBEsol points that relax a cluster, with the search for lower states (first steps chosen on PET-OMat-S v1.0.0, corrected to them), in the DFT code (66 atoms): 601 s on 16 vCPUs (AMD EPYC).", "r²SCAN+rVV10 single points of a cluster lifted off its slab, with the search for lower states, in the DFT code, 2 runs (2 atoms): 48 to 179 s each on 8 vCPUs (AMD EPYC).", "RPBE points that relax a cluster, with the search for lower states (first steps chosen on PET-MAD-S v1.6.0, corrected to them), in the DFT code, 2 runs (65 to 66 atoms): 617 to 790 s each on 16 vCPUs (AMD EPYC 9755).", "PBEsol points that relax a cluster, with the search for lower states (first steps chosen on PET-MAD-S v1.6.0, corrected to them), in the DFT code, 2 runs (65 to 66 atoms): 261 to 587 s each on 16 vCPUs (AMD EPYC, Intel Xeon).", "r²SCAN+rVV10 relaxation of a bulk metal in the DFT code, 2 runs (1 atoms): 8 to 10 s each on 8 vCPUs (AMD EPYC).", "r²SCAN+rVV10 relaxation of a clean slab (64 atoms): 332 s on 16 vCPUs (AMD EPYC).", "test of whether clusters break a slab's bonds, on the learned potential PET-MAD-S v1.6.0 (68 atoms): 172 s on 4 vCPUs (AMD EPYC).", "test of whether clusters break a slab's bonds, on the learned potential PET-OMat-S v1.0.0 (68 atoms): 94 s on 4 vCPUs (AMD EPYC).", "RPBE relaxation of a bulk metal in the DFT code, 2 runs (1 atoms): 8 s each on 8 vCPUs (AMD EPYC).", "RPBE relaxation of a clean slab, 2 runs (64 atoms): 20 to 197 s each on 16 vCPUs (AMD EPYC).", "PBEsol relaxation of a bulk metal in the DFT code, 2 runs (1 atoms): 7 to 8 s each on 8 vCPUs (AMD EPYC).", "PBEsol relaxation of a clean slab, 2 runs (64 atoms): 19 to 202 s each on 16 vCPUs (AMD EPYC).", "r²SCAN+rVV10 single point of a clean slab, with the search for lower states, in the DFT code (64 atoms): 626 s on 16 vCPUs (AMD EPYC).", "r²SCAN+rVV10 states of a free atom in the DFT code (1 atoms): 323 s on 8 vCPUs (AMD EPYC).", "RPBE single point of a clean slab, with the search for lower states, in the DFT code (64 atoms): 211 s on 16 vCPUs (AMD EPYC).", "RPBE states of a free atom in the DFT code (1 atoms): 24 s on 8 vCPUs (AMD EPYC).", "PBEsol single point of a clean slab, with the search for lower states, in the DFT code (64 atoms): 175 s on 16 vCPUs (AMD EPYC).", "PBEsol states of a free atom in the DFT code (1 atoms): 16 s on 8 vCPUs (AMD EPYC)."]}